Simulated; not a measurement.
{"subject": "Segregation of N to the Σ9 (111)/(-1-15)[1-10] asymmetric tilt boundary of Cu (fcc)", "series": ["Guests at the Σ9 (111)/(-1-15)[1-10] asymmetric tilt boundary of Cu (fcc), in which the guest changes", "N at the grain boundaries of Cu (fcc), in which the boundary changes", "N at the Σ9 (111)/(-1-15)[1-10] asymmetric tilt boundary of fcc metals, in which the host changes"], "method": "Plane-wave PAW r²SCAN, at a cutoff of 510 eV, with no spin–orbit coupling, zero-point energy or entropy. The periodic cell has 216 sites and one guest for every 1.00 nm² of the boundary, 7.6 Å from its images. Its size is fixed, and its second boundary, whose atoms are held, is 13.3 Å away. The learned potential PET-MAD proposed forms at the boundary from 90 starts. r²SCAN relaxed 8 of those forms, mostly the likeliest to be lowest. The perfect crystal, in a cell of 108 sites, was searched likewise. The starts had the guest both on sites and in holes, and an atom that it replaces goes to the perfect crystal. A guest beside a vacancy wasn't tried, and a large one may lie lower there. Relaxations ran to 0.015 eV/Å, looser than the program's default, on 3 k-points with a Gaussian smearing of 0.25 eV. Each energy is a single point on 24 k-points, at a smearing of 0.15 eV, with a search for lower electronic states, extrapolated to no smearing. In those the program solves a few k-points and interpolates to the rest, which isn't its default, and the search's trials take a coarser mesh. The other cells' meshes are about as dense. The other methods are such single points on r²SCAN's lowest structures, scaled to their own volume of Cu: PBEsol (480 eV, lengths × 0.9964) and RPBE (480 eV, lengths × 1.0269). Neighbours are an element's atoms up to 1.25 times as far as its nearest. A segregation energy is a form's energy less that of the guest's lowest form in the perfect crystal, so a negative one means that the boundary binds it. Whether the guest would dissolve or precipitate isn't tested.", "known_errors": "In our tests on 14 cases in metals, twice the area moved the lowest segregation energy by 0.04 eV on average (6% of the mean size, and at most 0.20 eV), and the change in the work of separation by 0.05 eV on average (5% of the mean size, and at most 0.39 eV). Harder searches on other potentials found a form over 0.05 eV lower, in the bulk or at the boundary, in none of 40 random cases, and on the faces in 1 of 40.", "lab_check": "This sort missed its lab check, of segregation energies in metals. Differences between guests' enthalpies in one metal were off by 0.43 eV, or 139% of their measured size. The median of three of our higher-energy boundaries stood for a polycrystal. Ours is the lowest site's energy at 0 K, while a measurement is made hot, and averages over many sites.", "clean_boundary": {"method": "r²SCAN", "crystal": "fcc", "sigma": 9, "disorientation_deg": 38.94, "energy_J_m2": 0.731, "excess_volume_A": 0.14, "work_of_separation_J_m2": 2.71, "roomiest_hole_radius_A": 1.91, "roomiest_hole_radius_in_the_bulk_A": 1.79, "repeat_in_coincidence_cells": 2, "found_by": "A search of 11,649 trials on interatomic potentials, ranked by the learned PET-MAD, varied the grains' slide, the boundary's number of atoms and its repeat, at the crystal's composition. r²SCAN relaxed the lowest candidates, and this is the lowest of those that ended soundly, or the simplest that ties with it. Another form lies within 3% of its energy. A candidate whose thin grains transformed to their middles fell lower, so this form is metastable in this cell."}, "in_the_perfect_crystal": [{"form": "interstitial", "r²SCAN": {"nearest_site_of_the_clean_cell_A": 1.79, "guest_to_neighbours_A": {"Cu": [1.91, 1.91, 1.91, 1.91, 1.91, 1.91]}, "guest_Voronoi_volume_A3": 7.0, "largest_move_of_the_host_A": 0.13, "guest_Bader_charge_e": -1.26}}, {"form": "off its site, with one Cu site left empty 1.6 Å away", "r²SCAN": {"site_without_the_guest": {"neighbours": "12 Cu at a mean 2.53 Å", "Voronoi_volume_A3": 11.4}, "guest_off_that_site_A": 1.63, "guest_to_neighbours_A": {"Cu": [1.88, 1.89, 1.89, 1.89, 1.98]}, "guest_Voronoi_volume_A3": 9.6, "largest_move_of_the_host_A": 0.1, "guest_Bader_charge_e": -1.16, "above_the_lowest_eV": 0.8}}], "at_the_boundary": [{"form": "interstitial, 0.2 Å from the plane", "such_places_per_nm2": 3.01, "r²SCAN": {"nearest_site_of_the_clean_cell_A": 1.59, "guest_to_neighbours_A": {"Cu": [1.9, 1.92, 1.98, 1.99, 2.0, 2.01]}, "guest_Voronoi_volume_A3": 7.9, "largest_move_of_the_host_A": 0.31, "guest_Bader_charge_e": -1.22, "segregation_energy_eV": -0.51}}, {"form": "interstitial, 2.2 Å from the plane", "such_places_per_nm2": 3.01, "r²SCAN": {"nearest_site_of_the_clean_cell_A": 1.7, "guest_to_neighbours_A": {"Cu": [1.92, 1.92, 1.98, 1.99, 2.03, 2.03]}, "guest_Voronoi_volume_A3": 7.9, "largest_move_of_the_host_A": 0.28, "guest_Bader_charge_e": -1.23, "segregation_energy_eV": -0.49}}, {"form": "interstitial, 0.2 Å from the plane", "such_places_per_nm2": 3.01, "r²SCAN": {"nearest_site_of_the_clean_cell_A": 1.88, "guest_to_neighbours_A": {"Cu": [2.0, 2.0, 2.0, 2.0, 2.02, 2.02, 2.27]}, "guest_Voronoi_volume_A3": 7.5, "largest_move_of_the_host_A": 0.21, "guest_Bader_charge_e": -1.24, "segregation_energy_eV": -0.46}}, {"form": "interstitial, 0.6 Å from the plane", "such_places_per_nm2": 3.01, "r²SCAN": {"nearest_site_of_the_clean_cell_A": 1.73, "guest_to_neighbours_A": {"Cu": [1.91, 1.91, 1.92, 1.92, 1.95, 2.21]}, "guest_Voronoi_volume_A3": 7.9, "largest_move_of_the_host_A": 0.22, "guest_Bader_charge_e": -1.22, "segregation_energy_eV": -0.46}}, {"form": "interstitial, 0.2 Å from the plane", "such_places_per_nm2": 3.01, "r²SCAN": {"nearest_site_of_the_clean_cell_A": 1.64, "guest_to_neighbours_A": {"Cu": [1.91, 1.91, 1.92, 1.92, 1.96, 2.22]}, "guest_Voronoi_volume_A3": 8.0, "largest_move_of_the_host_A": 0.34, "guest_Bader_charge_e": -1.21, "segregation_energy_eV": -0.45}}, {"form": "interstitial, 0.3 Å from the plane", "such_places_per_nm2": 3.01, "r²SCAN": {"nearest_site_of_the_clean_cell_A": 1.54, "guest_to_neighbours_A": {"Cu": [1.89, 1.9, 1.98, 1.98, 2.05, 2.06]}, "guest_Voronoi_volume_A3": 7.9, "largest_move_of_the_host_A": 0.35, "guest_Bader_charge_e": -1.22, "segregation_energy_eV": -0.42}}], "lowest_form": {"segregation_energy_eV": {"r²SCAN": -0.51, "PBEsol": -0.5, "RPBE": -0.39}, "agreement": "The methods agree on the sign. In r²SCAN, PBEsol and RPBE the boundary binds the guest. They span 0.12 eV, or 24% of the largest."}, "cohesion": {"method": "The cell is parted at the weakest cut that was found for the clean boundary (others may be as weak) by 13 Å of vacuum, with a dipole correction, and relaxed. The change in the work of separation is the guest's energy on the faces less that in its lowest form at the boundary (Rice and Wang's measure), so a positive one strengthens it and a negative one embrittles it. This is ideal brittle parting, with no plasticity, and it matters only as far as the guest gathers there. r²SCAN relaxed 5 of the potential's forms on the faces.", "lab_check": "This sort passed its lab check, of the sign of a guest's effect on cohesion in metals. Most of those measurements are loose, and the size of the change is unchecked.", "with_the_guest_in_its_lowest_form_on_or_just_under_either_face": {"form": "added, 0.2 Å beyond the outermost plane of a face", "r²SCAN": {"guest_to_neighbours_A": {"Cu": [1.89, 1.89, 1.91, 1.91, 2.19]}, "largest_move_of_the_host_A": 0.1, "guest_Bader_charge_e": -1.18, "change_in_work_function_eV": 0.15, "segregation_energy_eV": -1.59}, "change_in_work_of_separation_eV_per_guest": {"r²SCAN": -1.08, "PBEsol": -1.12, "RPBE": -0.98}, "at_this_coverage": {"r²SCAN": {"J_m2": -0.17, "percent_of_the_clean_work": -6.4}}, "agreement": "The methods agree on the sign. In r²SCAN, PBEsol and RPBE it lowers the work of separation of the boundary. They span 0.14 eV, or 13% of the largest."}, "with_the_guest_left_where_that_cut_finds_it": {"form": "added, 1.1 Å beyond the outermost plane of a face", "r²SCAN": {"guest_to_neighbours_A": {"Cu": [1.82, 1.82, 1.82]}, "largest_move_of_the_host_A": 0.16, "guest_Bader_charge_e": -0.98, "change_in_work_function_eV": 0.2, "segregation_energy_eV": -0.67}, "change_in_work_of_separation_eV_per_guest": {"r²SCAN": -0.16, "PBEsol": -0.21, "RPBE": -0.3}, "at_this_coverage": {"r²SCAN": {"J_m2": -0.03, "percent_of_the_clean_work": -0.9}}, "agreement": "The methods agree on the sign. In r²SCAN, PBEsol and RPBE it lowers the work of this parting, which isn't the easiest. They span 0.14 eV, or 47% of the largest."}}, "structure": {"about": "The lowest form at the boundary, relaxed in r²SCAN, in Å, from the guest outwards. The boundary is normal to z.", "cell": [[7.585, 0.0, 0.0], [0.0, 13.138, 0.0], [0.0, 6.147, 25.054]], "atoms": "N 0.00 0.00 0.00; Cu 0.01 -1.52 -1.14; Cu 0.00 1.81 0.63; Cu 1.30 -0.28 1.48; Cu -1.29 -0.28 1.48; Cu -1.29 0.81 -1.30; Cu 1.30 0.81 -1.30; Cu -2.55 -1.40 -1.00; Cu 2.56 -1.40 -0.99; Cu -1.27 -2.70 0.90; Cu 1.29 -2.70 0.90; Cu -2.55 1.70 0.63; Cu 2.55 1.70 0.63; Cu 0.01 3.14 -1.38; Cu 0.00 -1.92 2.97; Cu -1.27 -0.67 -3.27; Cu 1.28 -0.67 -3.27; Cu 1.27 2.24 2.61; Cu -1.27 2.24 2.62; Cu 0.00 0.44 3.67; Cu 0.00 1.56 -3.36; Cu -1.27 -3.60 -1.36; Cu 1.28 -3.60 -1.35; Cu -3.79 -0.28 1.41; Cu -3.79 0.80 -1.28; Cu 1.27 3.88 0.74; Cu -1.27 3.89 0.74; Cu -2.52 3.10 -1.36; Cu 2.53 3.10 -1.36; Cu -2.52 -1.91 2.96; Cu 2.53 -1.91 2.96; Cu 0.00 -2.83 -3.35; Cu 2.52 0.43 3.64; Cu -2.52 1.55 -3.33; Cu -2.53 0.43 3.64; Cu 2.53 1.55 -3.33; Cu -3.78 -2.67 0.90; Cu 0.00 -4.30 2.41; Cu -3.79 -0.67 -3.23; Cu -2.52 -2.81 -3.34; Cu 2.53 -2.81 -3.34; Cu 3.79 2.23 2.61; Cu -1.27 3.77 -3.40; Cu 1.27 3.77 -3.40; Cu 1.26 -1.21 5.06; Cu -1.27 -1.21 5.06; Cu 0.00 0.08 -5.36; Cu -1.26 -5.19 0.56; Cu 1.27 -5.19 0.56; Cu -3.79 -3.57 -1.34; Cu 0.00 2.99 4.57; Cu -3.79 3.87 0.73; Cu -2.53 -4.30 2.41; Cu 2.54 -4.30 2.41; Cu -1.26 5.31 -1.21; Cu 1.28 5.31 -1.21; Cu -1.26 4.62 3.06; Cu 1.27 4.62 3.06; Cu 1.27 -3.61 4.41; Cu -1.26 -3.61 4.41; Cu -2.53 0.08 -5.35; Cu 1.26 -2.09 -5.39; Cu -1.26 -2.09 -5.39; Cu 2.53 0.08 -5.35; Cu 0.01 -5.75 -1.43; Cu 1.26 1.21 5.72; Cu -1.27 1.21 5.72; Cu -1.27 2.29 -5.41; Cu 1.26 2.29 -5.41; Cu 2.53 2.99 4.57; Cu -2.53 2.99 4.57; Cu 0.00 5.99 1.32; Cu -1.26 -5.02 -3.44; Cu 1.27 -5.02 -3.44; Cu -3.79 3.77 -3.40; Cu -2.53 -5.74 -1.43; Cu 3.79 -1.21 5.06; Cu -3.79 -5.18 0.56; Cu 2.54 -5.74 -1.43; Cu -3.79 5.29 -1.22; Cu -2.53 5.98 1.31; Cu 2.53 5.98 1.31; Cu -3.79 4.62 3.05; Cu -3.79 -3.60 4.41; Cu -3.79 -2.09 -5.38; Cu 0.00 -4.28 -5.45; Cu 3.79 1.21 5.71; Cu 3.79 2.28 -5.40; Cu 0.00 -2.88 6.46; Cu 0.00 4.48 -5.48; Cu 0.00 -0.46 7.11; Cu -3.79 -5.00 -3.43; Cu 2.53 -4.28 -5.44; Cu -2.53 -4.28 -5.44; Cu 0.00 5.39 5.08; Cu 2.53 -2.88 6.46; Cu -2.53 -2.88 6.46; Cu -2.53 4.48 -5.48; Cu 2.53 4.48 -5.48; Cu 2.52 -0.46 7.11; Cu -2.53 -0.46 7.11; Cu 0.00 -1.36 -7.45; Cu 1.26 0.82 -7.43; Cu -1.27 0.82 -7.43; Cu 1.27 3.72 6.60; Cu -1.27 3.72 6.61; Cu -2.53 5.39 5.08; Cu 2.53 5.39 5.08; Cu 1.27 7.01 3.49; Cu -1.26 7.01 3.49; Cu -2.53 -1.36 -7.44; Cu 2.53 -1.36 -7.44; Cu 0.00 -7.23 -3.39; Cu -0.01 1.93 7.76; Cu 0.00 3.01 -7.49; Cu 1.26 -3.56 -7.46; Cu -1.27 -3.56 -7.46; Cu -2.53 -7.22 -3.39; Cu 2.53 -7.22 -3.39; Cu 3.79 0.82 -7.43; Cu 2.52 1.93 7.76; Cu -2.54 1.93 7.76; Cu 2.53 3.01 -7.49; Cu -2.53 3.01 -7.49; Cu 3.79 3.73 6.61; Cu 1.26 -6.48 -5.47; Cu -1.27 -6.48 -5.47; Cu -3.79 7.01 3.49; Cu 1.26 -2.10 8.53; Cu -1.27 -2.09 8.53; Cu 1.26 -4.64 7.65; Cu -1.27 -4.64 7.65; Cu 3.79 -3.56 -7.46; Cu 3.79 -6.47 -5.46; Cu 1.26 0.23 9.20; Cu -1.27 0.23 9.20; Cu 0.00 -5.75 -7.53; Cu 1.26 6.10 7.14; Cu -1.27 6.10 7.14; Cu 3.79 -2.09 8.53; Cu 0.00 7.76 5.62; Cu 1.26 -0.62 -9.52; Cu -1.27 -0.62 -9.52; Cu -0.01 1.53 -9.50; Cu 3.79 -4.64 7.65; Cu 2.53 -5.74 -7.52; Cu -2.53 -5.74 -7.52; Cu 0.00 4.48 8.73; Cu -0.01 -2.84 -9.47; Cu 2.53 7.76 5.61; Cu -2.53 7.76 5.61; Cu 2.52 1.53 -9.50; Cu -2.53 1.53 -9.50; Cu 3.78 0.23 9.20; Cu 3.79 6.10 7.14; Cu 2.52 4.48 8.74; Cu -2.53 4.48 8.74; Cu 1.26 2.62 9.74; Cu -1.27 2.62 9.74; Cu 2.52 -2.84 -9.47; Cu -2.54 -2.83 -9.47; Cu 3.79 -0.62 -9.51; Cu 1.26 3.75 -9.54; Cu -1.27 3.75 -9.54; Cu -0.01 -3.87 9.60; Cu 2.52 -3.87 9.60; Cu -2.53 -3.87 9.60; Cu 3.78 2.62 9.74; Cu -0.01 -1.37 10.76; Cu 1.26 -5.03 -9.56; Cu -1.27 -5.02 -9.57; Cu 3.79 3.75 -9.54; Cu 1.26 -7.91 -7.56; Cu -1.27 -7.91 -7.56; Cu 2.52 -1.37 10.76; Cu -2.54 -1.37 10.76; Cu -0.01 1.01 11.25; Cu 3.79 -5.02 -9.56; Cu -0.01 6.87 9.16; Cu 2.52 1.01 11.25; Cu -2.54 1.01 11.25; Cu 3.79 -7.91 -7.56; Cu -0.01 -0.01 -11.69; Cu 2.52 6.87 9.16; Cu 1.25 -2.12 -11.47; Cu -2.54 6.87 9.16; Cu -1.27 -2.12 -11.47; Cu 1.25 2.21 -11.52; Cu -1.27 2.21 -11.52; Cu 2.52 -0.01 -11.69; Cu -2.54 -0.01 -11.69; Cu -0.01 -7.15 -9.68; Cu 1.25 -3.32 11.57; Cu -1.27 -3.32 11.57; Cu -0.01 3.51 11.59; Cu 3.78 -2.12 -11.47; Cu 2.52 -7.15 -9.68; Cu -2.54 -7.15 -9.68; Cu 1.25 5.52 10.93; Cu -1.27 5.52 10.93; Cu 3.78 2.21 -11.52; Cu -0.01 -4.30 -11.56; Cu 2.52 3.51 11.59; Cu -2.54 3.51 11.59; Cu 2.52 -4.30 -11.56; Cu -2.54 -4.30 -11.56; Cu 3.78 -3.32 11.57; Cu 3.78 5.52 10.93; Cu 1.25 -6.49 -11.99; Cu -1.27 -6.49 -11.99; Cu -0.01 7.65 11.46; Cu 2.52 7.65 11.46; Cu -2.54 7.65 11.46; Cu 3.78 -6.49 -11.99; Cu -0.01 -8.65 -11.58; Cu 2.52 -8.65 -11.58; Cu -2.54 -8.65 -11.58"}, "run_times": ["relaxations with the learned potential PET-MAD, which propose the guest's sites, 4 runs (108 to 216 atoms): 190 to 831 s each on 16 vCPUs (AMD EPYC).", "r²SCAN relaxation, 3 runs (108 to 109 atoms): 95 to 154 s each on 8 vCPUs (AMD EPYC).", "r²SCAN single point, with a search for lower electronic states, in the DFT code, 2 runs (108 to 216 atoms): 36 to 105 s each on one H200.", "r²SCAN single point, with a search for lower electronic states, in the DFT code, 2 runs (108 to 109 atoms): 411 to 414 s each on 16 vCPUs (AMD EPYC).", "PBEsol stresses of the perfect crystal, for its lattice, in the DFT code (1 atoms): 4 s on 16 vCPUs (AMD EPYC).", "PBEsol single point, with a search for lower electronic states, in the DFT code, 2 runs (108 to 109 atoms): 22 to 26 s each on one H200.", "RPBE stresses of the perfect crystal, for its lattice, in the DFT code (1 atoms): 5 s on 16 vCPUs (AMD EPYC).", "RPBE single point, with a search for lower electronic states, in the DFT code (109 atoms): 30 s on one H200.", "RPBE single point, with a search for lower electronic states, in the DFT code, 6 runs (108 to 217 atoms): 30 to 53 s each on one H100.", "r²SCAN relaxation, 10 runs (216 to 217 atoms): 225 to 597 s each on 16 vCPUs (AMD EPYC, Intel Xeon).", "r²SCAN single point, with a search for lower electronic states, in the DFT code (216 atoms): 610 s on 32 vCPUs (AMD EPYC).", "r²SCAN single point, with a search for lower electronic states, in the DFT code, 8 runs (217 atoms): 86 to 103 s each on one H100.", "PBEsol single point, with a search for lower electronic states, in the DFT code, 5 runs (216 to 217 atoms): 34 to 44 s each on one H100.", "r²SCAN relaxation (216 atoms): 21 s on one H200.", "r²SCAN relaxation, 9 runs (215 to 217 atoms): 14 to 28 s each on one H100."]}